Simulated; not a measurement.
{"material": "R-3m Sr₂NI(0001) on I4/mmm Ba₂HfS₄(110)", "family": "junctions of semiconductors and insulators", "design": {"substrate": "Ba2HfS4", "film": "Sr2NI", "fit": 1}, "method": "One abrupt interface between two stoichiometric slabs in vacuum, at 0 K, with the film strained to the substrate. Indices are on the axes of each space group's standard setting. Each crystal was relaxed beforehand in r²SCAN+rVV10 in VASP. The learned potential PET-MAD ranked its faces and endings, and with D3 chose the arrangement, and but for magnetic metals and some other magnets set the film's thinning and inner displacements and each slab's far face, which DFT holds as they are. r²SCAN+rVV10 in our DFT code (PAW, 480 eV, dipole correction) relaxed up to 6 Å on each side of the interface, and the same atoms of each slab alone, for up to three pairs of endings. The values are those of the pair with the highest work of separation less the cost of its two cuts, which is the potential's less what the bare slabs gain in DFT. Band edges are those of the unstrained bulk crystals in HSE06, plus any spin–orbit shift from r²SCAN in VASP, lined up by the atoms' potentials in each slab's middle, and followed to the interface along any field there.", "check_against_measurements": {"summary": "The valence offsets were compared with published measurements on 103 pairs, whatever face was measured, and the conduction offsets on 40, many of them derived from measured gaps. They were 0.91 and 0.93 eV off (root mean square). Half of the valence offsets were within 0.38 eV, but 19 missed by over 1 eV, and the worst by 3.9 eV. Sorted afterwards, those with a face that is said to be made neutral by a partly filled plane, or with a warning of a field, did no better than predicting no change, and those with a gap of over 6 eV were about 1.2 eV off. The work and the dipole are unchecked. About a fifth of the library was added after this comparison: most of its magnets, ordered alloys and semimetals, every crystal of over 24 atoms, and those with Pr, Nd or a noble gas.", "properties": {"valence offset": {"bar": "missed, with a mean error in a change of 0.92 eV, against a bar of 0.35 and 1.76 for predicting no change", "least_change_taken_as_resolved": "0.95 eV"}, "conduction offset": {"bar": "missed, with a mean error in a change of 0.70 eV, against a bar of 0.35 and 1.42 for predicting no change", "least_change_taken_as_resolved": "0.95 eV"}}}, "known_limit": "Our DFT code often warns that a k-mesh, which is shifted off Γ, lacks the crystal's symmetry. For 107 bulk crystals with that warning, the HSE06 gaps were within 0.1 eV of VASP's. Its effect on the slabs is untested.", "warnings": ["Nothing tests how far the two crystals would react in time, or whether this interface could be grown. Other faces, endings or oxygen contents can give very different values."], "caution": "Some of these results are doubtful; see the notes after them.", "substrate": {"formula": "Ba2HfS4", "space_group": "I4/mmm", "lattice_lengths_A": [4.922, 4.922, 15.737], "face": "(110)", "cells_in_the_ending": 1, "outer_planes_before_relaxing": "S, Ba₂HfS₂ at 1.7 Å (the cut goes through a plane of S₂, and leaves it partly filled, with S)", "on_the_relaxed_bare_face": "each element's outermost atom lies at a depth of 0.0 Å for S, 1.5 Å for Hf and 1.7 Å for Ba", "hse06_gap_eV": 1.62, "r2scan_rvv10_gap_without_spin_orbit_coupling_eV": 1.15, "spin_orbit_coupling_included": true, "bare_ionisation_energy_eV": 6.25, "bare_electron_affinity_eV": 4.63}, "film": {"formula": "Sr2NI", "space_group": "R-3m", "lattice_lengths_A": [4.003, 4.003, 23.135], "face": "(0001)", "cells_in_the_ending": 2, "outer_planes_before_relaxing": "I, Sr₂ at 2.5 Å", "on_the_relaxed_bare_face": "each element's outermost atom lies at a depth of 0.0 Å for I, 2.4 Å for Sr and 3.7 Å for N", "note": "The lattice lengths are the unstrained crystal's, and the bare levels the strained film's.", "hse06_gap_eV": 2.8, "r2scan_rvv10_gap_without_spin_orbit_coupling_eV": 2.2, "spin_orbit_coupling_included": true, "bare_ionisation_energy_eV": 5.96, "bare_electron_affinity_eV": 3.16}, "fit": "8 cells of Sr₂NI(0001) on 2 of Ba₂HfS₄(110), with [1-100] along [1-10], in 109.5 Å² and 194 atoms; the film is strained by +0.4% and −1.7% in the plane and +0.5% along its normal", "values": {"valence_offset_eV": 0.62, "conduction_offset_eV": 1.79, "work_of_separation_J_per_m2": 0.53, "shortest_distance_across_A": 3.0, "interface_dipole_eV": 0.32, "alignment": "staggered (type II), with the lower conduction edge in Ba₂HfS₄ and the higher valence edge in Sr₂NI"}, "standard_errors": {}, "definitions": {"valence_offset_eV": "The film's valence edge less the substrate's.", "conduction_offset_eV": "The film's conduction edge less the substrate's.", "work_of_separation_J_per_m2": "The energy to part the interface into two relaxed slabs, with the film still strained.", "shortest_distance_across_A": "The shortest distance between an atom of the substrate and one of the film.", "interface_dipole_eV": "How far joining raises the film's levels against the substrate's, from where a common vacuum level puts them."}, "search": ["the learned potential PET-MAD, with D3's dispersion, relaxed 32 placings, and has a work of separation of 0.56 J/m² for this one", "Ba₂HfS₄ ends, before relaxing and in one cell of its face, in S, Ba₂HfS₂ at 1.7 Å (the cut goes through a plane of S₂, and leaves it partly filled, with S)", "Sr₂NI(0001) is made neutral by a partly filled outer plane, and ends, before relaxing and in 2 cells of its face, in I, Sr₂ at 2.5 Å"], "other_endings": [], "bonding": "shortest distance across 3.00 Å (I–Hf, the film's atom first); contacts within 1.17 times their covalent radii and 0.7 Å of both atoms' shortest: I–Hf 1.8 per nm² at 3.00–3.05 Å, Sr–S 4.6 per nm² at 3.02–3.44 Å, I–Ba 6.4 per nm² at 3.50–3.65 Å", "structure": {"cell_A": [[6.961, 0.0, 0.0], [0.0, 15.737, 0.0], [0.0, 0.0, 61.44]], "symbols": "S Ba Ba Hf S S S S Ba Ba Hf S S S S Ba Ba Hf S S S S Ba Ba Hf S S S S Ba Ba Hf S S S S Ba Ba Hf S S S S Ba Ba Hf S S S S Ba Ba Hf S S S S Ba Ba Hf S S S S Ba Ba Hf S S S S Ba Ba Hf S S S S Ba Ba Hf S S S S Ba Ba Hf S S S S Ba Ba Hf S S S I Sr Sr N N Sr Sr I I Sr Sr N N Sr Sr I I Sr Sr N N Sr Sr I I Sr Sr N N Sr Sr I I Sr Sr N N Sr Sr I I Sr Sr N N Sr Sr I I Sr Sr N N Sr Sr I I Sr Sr N N Sr Sr I I Sr Sr N N Sr Sr I I Sr Sr N N Sr Sr I I Sr Sr N N Sr Sr I I Sr Sr N N Sr Sr I", "substrate_atoms": 98, "positions_from_the_learned_potential_A": [[4.84, 0.0, 6.97], [0.12, 5.54, 8.71], [3.6, 2.33, 8.7], [6.7, 15.73, 8.43], [0.21, 2.45, 8.52], [3.69, 5.41, 8.5], [1.92, 15.74, 10.03], [5.41, 15.73, 10.42], [3.56, 5.64, 12.01], [0.07, 2.22, 12.0], [3.43, 15.73, 11.93], [3.5, 2.57, 11.98], [0.01, 5.29, 11.99], [5.22, 0.0, 13.7], [1.74, 0.0, 13.7], [6.96, 5.63, 15.44], [3.48, 2.24, 15.44], [0.0, 0.0, 15.44], [0.0, 2.56, 15.44], [3.48, 5.31, 15.44], [1.74, 0.0, 17.18], [5.22, 0.0, 17.18], [3.48, 5.63, 18.92], [0.0, 2.24, 18.92], [3.48, 0.0, 18.92], [3.48, 2.56, 18.92], [6.96, 5.31, 18.92], [5.22, 0.0, 20.66], [1.74, 0.0, 20.66], [6.96, 5.63, 22.4], [3.48, 2.24, 22.4], [0.0, 0.0, 22.4], [0.0, 2.56, 22.4], [3.48, 5.31, 22.4], [1.74, 0.0, 24.14], [5.22, 0.0, 24.14], [3.5, 5.68, 25.81], [6.92, 2.17, 25.83], [3.43, 15.71, 25.92], [3.51, 2.57, 25.82], [0.06, 5.27, 25.81], [5.12, 15.71, 27.71], [1.72, 0.08, 27.7], [6.94, 5.43, 28.94], [3.5, 2.4, 28.99], [6.81, 15.6, 29.47], [6.69, 2.37, 29.25], [3.71, 5.42, 29.08], [5.59, 14.95, 31.53], [1.36, 7.87, 6.97], [3.6, 13.41, 8.71], [0.12, 10.19, 8.7], [3.22, 7.86, 8.43], [3.69, 10.32, 8.52], [0.21, 13.28, 8.5], [5.4, 7.87, 10.03], [1.93, 7.86, 10.42], [0.08, 13.51, 12.01], [3.55, 10.09, 12.0], [6.91, 7.86, 11.93], [0.02, 10.44, 11.98], [3.5, 13.16, 11.99], [1.74, 7.87, 13.7], [5.22, 7.87, 13.7], [3.48, 13.5, 15.44], [0.0, 10.11, 15.44], [3.48, 7.87, 15.44], [3.48, 10.43, 15.44], [6.96, 13.18, 15.44], [5.22, 7.87, 17.18], [1.74, 7.87, 17.18], [6.96, 13.5, 18.92], [3.48, 10.11, 18.92], [6.96, 7.87, 18.92], [0.0, 10.43, 18.92], [3.48, 13.18, 18.92], [1.74, 7.87, 20.66], [5.22, 7.87, 20.66], [3.48, 13.5, 22.4], [0.0, 10.11, 22.4], [3.48, 7.87, 22.4], [3.48, 10.43, 22.4], [6.96, 13.18, 22.4], [5.22, 7.87, 24.14], [1.74, 7.87, 24.14], [0.0, 13.52, 25.75], [3.5, 10.06, 25.83], [6.95, 7.86, 25.91], [0.08, 10.42, 25.81], [3.46, 13.16, 25.83], [1.72, 7.84, 27.77], [5.27, 7.86, 27.64], [3.54, 13.38, 29.05], [0.06, 10.22, 28.99], [3.46, 7.89, 29.51], [3.74, 10.34, 29.08], [0.05, 13.2, 28.85], [2.31, 8.02, 31.66], [1.77, 0.2, 54.47], [6.52, 0.2, 52.03], [2.93, 2.16, 52.1], [0.65, 2.17, 50.71], [4.18, 0.2, 50.76], [5.29, 2.16, 49.44], [1.83, 0.2, 49.41], [3.01, 2.17, 46.89], [6.49, 0.2, 46.89], [0.69, 2.16, 44.34], [4.17, 0.2, 44.34], [1.85, 0.2, 43.02], [5.33, 2.17, 43.02], [6.48, 0.2, 41.7], [3.0, 2.17, 41.7], [4.17, 0.2, 39.14], [0.69, 2.17, 39.14], [1.87, 0.18, 36.59], [5.34, 2.17, 36.61], [3.06, 13.97, 35.28], [6.5, 0.21, 35.35], [0.59, 14.02, 33.85], [4.2, 0.16, 33.98], [2.13, 0.22, 31.43], [1.77, 4.13, 54.47], [6.52, 4.13, 52.03], [2.93, 6.1, 52.1], [0.65, 6.1, 50.71], [4.18, 4.13, 50.76], [5.29, 6.1, 49.44], [1.83, 4.13, 49.41], [3.01, 6.1, 46.89], [6.49, 4.13, 46.89], [0.69, 6.1, 44.34], [4.17, 4.13, 44.34], [1.85, 4.13, 43.02], [5.33, 6.1, 43.02], [6.48, 4.13, 41.7], [3.0, 6.1, 41.7], [4.17, 4.13, 39.14], [0.69, 6.1, 39.14], [1.84, 4.14, 36.59], [5.37, 6.11, 36.6], [3.02, 2.19, 35.28], [6.47, 4.13, 35.26], [0.69, 2.12, 33.98], [4.14, 4.17, 34.01], [1.79, 4.1, 31.73], [1.77, 8.07, 54.47], [6.52, 8.06, 52.03], [2.93, 10.03, 52.1], [0.65, 10.03, 50.71], [4.18, 8.06, 50.76], [5.29, 10.03, 49.44], [1.83, 8.07, 49.41], [3.01, 10.03, 46.89], [6.49, 8.07, 46.89], [0.69, 10.03, 44.34], [4.17, 8.07, 44.34], [1.85, 8.07, 43.02], [5.33, 10.03, 43.02], [6.48, 8.07, 41.7], [3.0, 10.03, 41.7], [4.17, 8.07, 39.14], [0.69, 10.03, 39.14], [1.86, 8.08, 36.65], [5.36, 10.05, 36.57], [3.03, 6.1, 35.33], [6.55, 8.06, 35.35], [0.75, 6.19, 33.92], [4.1, 8.07, 34.01], [5.91, 7.8, 31.35], [1.77, 12.0, 54.47], [6.52, 12.0, 52.03], [2.93, 13.97, 52.1], [0.65, 13.97, 50.71], [4.18, 12.0, 50.76], [5.29, 13.97, 49.44], [1.83, 12.0, 49.41], [3.01, 13.97, 46.89], [6.49, 12.0, 46.89], [0.69, 13.97, 44.34], [4.17, 12.0, 44.34], [1.85, 12.0, 43.02], [5.33, 13.97, 43.02], [6.48, 12.0, 41.7], [3.0, 13.97, 41.7], [4.17, 12.0, 39.14], [0.69, 13.97, 39.14], [1.85, 12.02, 36.53], [5.36, 13.96, 36.61], [3.03, 10.04, 35.31], [6.47, 12.0, 35.23], [0.76, 9.91, 33.91], [4.17, 12.04, 33.94], [1.79, 11.93, 31.71]], "relaxed_positions_A": [[4.84, 0.0, 6.97], [0.12, 5.54, 8.71], [3.6, 2.33, 8.7], [6.7, 15.73, 8.43], [0.21, 2.45, 8.52], [3.69, 5.41, 8.5], [1.92, 15.74, 10.03], [5.41, 15.73, 10.42], [3.56, 5.64, 12.01], [0.07, 2.22, 12.0], [3.43, 15.73, 11.93], [3.5, 2.57, 11.98], [0.01, 5.29, 11.99], [5.22, 0.0, 13.7], [1.74, 0.0, 13.7], [6.96, 5.63, 15.44], [3.48, 2.24, 15.44], [0.0, 0.0, 15.44], [0.0, 2.56, 15.44], [3.48, 5.31, 15.44], [1.74, 0.0, 17.18], [5.22, 0.0, 17.18], [3.48, 5.63, 18.92], [0.0, 2.24, 18.92], [3.48, 0.0, 18.92], [3.48, 2.56, 18.92], [6.96, 5.31, 18.92], [5.22, 0.0, 20.66], [1.74, 0.0, 20.66], [6.96, 5.63, 22.4], [3.48, 2.24, 22.4], [0.0, 0.0, 22.4], [0.0, 2.56, 22.4], [3.48, 5.31, 22.4], [1.74, 0.0, 24.14], [5.22, 0.0, 24.14], [3.51, 5.67, 25.82], [6.93, 2.18, 25.84], [3.43, 15.72, 25.92], [3.5, 2.57, 25.81], [0.08, 5.28, 25.8], [5.13, 15.7, 27.68], [1.73, 0.07, 27.69], [6.98, 5.45, 28.96], [3.5, 2.38, 29.0], [6.8, 15.6, 29.48], [6.7, 2.39, 29.23], [3.71, 5.41, 29.05], [5.55, 15.01, 31.49], [1.36, 7.87, 6.97], [3.6, 13.41, 8.71], [0.12, 10.19, 8.7], [3.22, 7.86, 8.43], [3.69, 10.32, 8.52], [0.21, 13.28, 8.5], [5.4, 7.87, 10.03], [1.93, 7.86, 10.42], [0.08, 13.51, 12.01], [3.55, 10.09, 12.0], [6.91, 7.86, 11.93], [0.02, 10.44, 11.98], [3.5, 13.16, 11.99], [1.74, 7.87, 13.7], [5.22, 7.87, 13.7], [3.48, 13.5, 15.44], [0.0, 10.11, 15.44], [3.48, 7.87, 15.44], [3.48, 10.43, 15.44], [6.96, 13.18, 15.44], [5.22, 7.87, 17.18], [1.74, 7.87, 17.18], [6.96, 13.5, 18.92], [3.48, 10.11, 18.92], [6.96, 7.87, 18.92], [0.0, 10.43, 18.92], [3.48, 13.18, 18.92], [1.74, 7.87, 20.66], [5.22, 7.87, 20.66], [3.48, 13.5, 22.4], [0.0, 10.11, 22.4], [3.48, 7.87, 22.4], [3.48, 10.43, 22.4], [6.96, 13.18, 22.4], [5.22, 7.87, 24.14], [1.74, 7.87, 24.14], [0.01, 13.51, 25.77], [3.52, 10.07, 25.84], [6.96, 7.87, 25.91], [0.07, 10.43, 25.8], [3.46, 13.16, 25.81], [1.74, 7.86, 27.73], [5.29, 7.86, 27.65], [3.52, 13.39, 29.08], [0.08, 10.2, 29.03], [3.45, 7.89, 29.51], [3.77, 10.34, 29.09], [0.08, 13.2, 28.87], [2.25, 8.01, 31.6], [1.74, 0.21, 54.51], [6.48, 0.2, 52.08], [2.89, 2.17, 52.14], [0.61, 2.17, 50.75], [4.14, 0.2, 50.8], [5.25, 2.17, 49.48], [1.79, 0.21, 49.45], [2.97, 2.17, 46.93], [6.45, 0.21, 46.93], [0.65, 2.17, 44.38], [4.13, 0.21, 44.38], [1.81, 0.21, 43.06], [5.29, 2.17, 43.06], [6.45, 0.21, 41.74], [2.97, 2.17, 41.74], [4.13, 0.21, 39.18], [0.65, 2.17, 39.18], [1.84, 0.18, 36.63], [5.31, 2.17, 36.65], [3.02, 13.98, 35.32], [6.47, 0.21, 35.37], [0.56, 14.01, 33.9], [4.18, 0.17, 34.02], [2.09, 0.2, 31.44], [1.74, 4.14, 54.51], [6.48, 4.14, 52.08], [2.89, 6.11, 52.14], [0.61, 6.11, 50.75], [4.14, 4.14, 50.8], [5.25, 6.11, 49.48], [1.79, 4.14, 49.45], [2.97, 6.11, 46.93], [6.45, 4.14, 46.93], [0.65, 6.11, 44.38], [4.13, 4.14, 44.38], [1.81, 4.14, 43.06], [5.29, 6.11, 43.06], [6.45, 4.14, 41.74], [2.97, 6.11, 41.74], [4.13, 4.14, 39.18], [0.65, 6.11, 39.18], [1.81, 4.15, 36.64], [5.34, 6.12, 36.64], [2.99, 2.19, 35.32], [6.45, 4.14, 35.29], [0.67, 2.14, 34.03], [4.12, 4.17, 34.06], [1.81, 4.11, 31.74], [1.74, 8.07, 54.51], [6.48, 8.07, 52.08], [2.89, 10.04, 52.14], [0.61, 10.04, 50.75], [4.14, 8.07, 50.8], [5.25, 10.04, 49.48], [1.79, 8.07, 49.45], [2.97, 10.04, 46.93], [6.45, 8.07, 46.93], [0.65, 10.04, 44.38], [4.13, 8.07, 44.38], [1.81, 8.07, 43.06], [5.29, 10.04, 43.06], [6.45, 8.07, 41.74], [2.97, 10.04, 41.74], [4.13, 8.07, 39.18], [0.65, 10.04, 39.18], [1.83, 8.08, 36.7], [5.32, 10.05, 36.62], [2.99, 6.11, 35.36], [6.5, 8.07, 35.38], [0.71, 6.18, 33.98], [4.04, 8.08, 34.03], [5.86, 7.76, 31.38], [1.74, 12.01, 54.51], [6.48, 12.01, 52.08], [2.89, 13.98, 52.14], [0.61, 13.98, 50.75], [4.14, 12.01, 50.8], [5.25, 13.97, 49.48], [1.79, 12.01, 49.45], [2.97, 13.98, 46.93], [6.45, 12.01, 46.93], [0.65, 13.98, 44.38], [4.13, 12.01, 44.38], [1.81, 12.01, 43.06], [5.29, 13.98, 43.06], [6.45, 12.01, 41.74], [2.97, 13.98, 41.74], [4.13, 12.01, 39.18], [0.65, 13.98, 39.18], [1.81, 12.02, 36.59], [5.32, 13.96, 36.65], [2.98, 10.04, 35.34], [6.44, 12.0, 35.27], [0.7, 9.94, 33.99], [4.12, 12.04, 34.01], [1.78, 11.91, 31.74]], "largest_force_eV_per_A": 0.035}, "notes_on_the_results": {"warnings": ["Ba₂HfS₄'s bare levels, and so the dipole, are those of its partly filled plane, and may be far from a real surface's. So may the line-up, where the crystals hardly bond.", "Sr₂NI's bare levels, and so the dipole, are those of its partly filled plane, and may be far from a real surface's. So may the line-up, where the crystals hardly bond.", "The joined cell has rearranged, moving an atom of I in Sr₂NI by 2.9 Å, and another search could end elsewhere.", "Alone, the slab of Sr₂NI has rearranged, moving an atom of I by 2.5 Å, much as in the joined cell. Its bare levels are that slab's, and the work is measured against it."]}, "run_times": ["structure search with the learned potential PET-MAD and D3 (194 atoms): 320 s on 16 vCPUs (AMD EPYC).", "r²SCAN+rVV10 potentials and edges of a bulk crystal in our DFT code, 2 runs (4 to 7 atoms): 5 to 10 s each on 16 vCPUs (AMD EPYC).", "HSE06 band edges of a bulk crystal in our DFT code, 2 runs (4 to 7 atoms): 7 to 9 s each on 16 vCPUs (AMD EPYC).", "r²SCAN+rVV10 relaxation of a slab in our DFT code, 3 runs (96 to 194 atoms): 106 to 1,579 s each on 16 vCPUs (AMD EPYC).", "r²SCAN+rVV10 single point of a slab in our DFT code, 3 runs (96 to 194 atoms): 149 to 424 s each on 16 vCPUs (AMD EPYC)."]}